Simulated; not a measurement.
{"material": "Fm-3m ThN(100) on R-3m B(10-11)", "family": "metals on semiconductors and insulators", "design": {"substrate": "B", "film": "ThN", "fit": 1}, "method": "One abrupt interface between two stoichiometric slabs in vacuum, at 0 K, with the film strained to the substrate. Indices are on the axes of each space group's standard setting. Each crystal was relaxed beforehand in r²SCAN+rVV10 in VASP. The learned potential PET-MAD ranked its faces and endings, and with D3 chose the arrangement, and but for magnetic metals and some other magnets set the film's thinning and inner displacements and each slab's far face, which DFT holds as they are. r²SCAN+rVV10 in our DFT code (PAW, 480 eV, dipole correction) relaxed up to 6 Å on each side of the interface, and the same atoms of each slab alone, for up to three pairs of endings. The values are those of the pair with the highest work of separation less the cost of its two cuts, which is the potential's less what the bare slabs gain in DFT. Band edges are those of the unstrained bulk crystals in HSE06, plus any spin–orbit shift from r²SCAN in VASP, lined up by the atoms' potentials in each slab's middle, and followed to the interface along any field there.", "check_against_measurements": {"summary": "The barriers were compared with published measurements on 249 pairs, whatever face was measured and with a pair's two barriers related by its measured gap, and were 0.45 eV off for electrons and 0.53 for holes (root mean square), with the largest misses on wide gaps. Their differences between two substrates under one metal beat predicting none, though for electrons only narrowly without the gaps of over 5 eV, but those between two metals on one substrate didn't: they were 0.44 eV off against 0.38, though 70% of those measured at 0.2 eV or more had the right sign. The works were compared with those of 62 pairs, mostly from liquid drops on ceramics or glass and then raised by 28% (the median by which the solid metals' calculated surface energies exceed their liquids' measured surface tensions), and were 0.76 J/m² too high on average, most of all on nitrides, SiC and diamond, and their differences were worse than predicting none (1.04 against 0.54 J/m²). The dipole is unchecked. Where two metals' barriers were calculated to differ by 0.65 eV or more, the measured difference was typically a third of that, so a ranking of metals is the calculation's, and may not hold in real contacts. The 25 electron barriers that were calculated at 0.6 eV or less, with 1.5 eV or more for holes, were 0.5 eV too low on average. About a fifth of the library was added after this comparison: most of its magnets, ordered alloys and semimetals, every crystal of over 24 atoms, and those with Pr, Nd or a noble gas. Eleven electron barriers with those metals, seven of them Cr's, were then 0.77 eV off, or 0.43 without Cr on BN, which was 2.2 eV too low. Three more were stopped unfinished.", "properties": {"electron barrier": {"bar": "missed, with an error in a change of substrate of 0.63 eV, against a bar of 0.40 and 1.31 for predicting no change", "least_change_taken_as_resolved": "0.65 eV"}, "hole barrier": {"bar": "missed, with an error in a change of substrate of 0.80 eV, against a bar of 0.40 and 1.71 for predicting no change", "least_change_taken_as_resolved": "0.8 eV"}}, "failed": {"a barrier's change between two metals on one substrate": "an error of 0.44 eV, against a bar of 0.40 and 0.38 for predicting no change", "work of separation": "an error in a change of 1.04 J/m², against a bar of 0.45 and 0.54 for predicting no change"}}, "known_limit": "Against measurements of liquid metals on crystals with a gap, this method's works of separation did worse than predicting no change. They are those of ideal, clean faces, and can be many times the measured ones, above all on diamond, SiC and nitrides. Our DFT code often warns that a k-mesh, which is shifted off Γ, lacks the crystal's symmetry. For 107 bulk crystals with that warning, the HSE06 gaps were within 0.1 eV of VASP's. Its effect on the slabs is untested.", "warnings": ["Nothing tests how far the two crystals would react in time, or whether this interface could be grown. Other faces, endings or oxygen contents can give very different values."], "caution": "Some of these results are doubtful; see the notes after them.", "substrate": {"formula": "B", "space_group": "R-3m", "lattice_lengths_A": [4.896, 4.896, 12.508], "face": "(10-11)", "cells_in_the_ending": 1, "outer_planes_before_relaxing": "B₂, B₂ at 0.6 Å, B₄ at 1.5 Å, B₂ at 2.4 Å", "hse06_gap_eV": 2.05, "r2scan_rvv10_gap_without_spin_orbit_coupling_eV": 1.59, "spin_orbit_coupling_included": false, "bare_ionisation_energy_eV": 5.29, "bare_electron_affinity_eV": 3.23}, "film": {"formula": "ThN", "space_group": "Fm-3m", "lattice_lengths_A": [5.16, 5.16, 5.16], "face": "(100)", "cells_in_the_ending": 1, "outer_planes_before_relaxing": "ThN, ThN at 2.6 Å", "on_the_relaxed_bare_face": "each element's outermost atom lies at a depth of 0.0 Å for N and 0.0 Å for Th", "note": "The lattice lengths are the unstrained crystal's, and the bare levels the strained film's.", "bare_work_function_eV": 2.46}, "fit": "5 cells of ThN(100) on 3 of B(10-11), with [001] along [1-10-1], in 64.7 Å² and 194 atoms; the film is strained by +0.4% and −3.3% in the plane and +1.3% along its normal", "values": {"electron_barrier_eV": 1.8, "hole_barrier_eV": 0.26, "work_of_separation_J_per_m2": 3.1, "shortest_distance_across_A": 2.55, "interface_dipole_eV": -2.57}, "standard_errors": {"electron_barrier_eV": 0.2, "hole_barrier_eV": 0.2, "interface_dipole_eV": 0.2}, "definitions": {"electron_barrier_eV": "The substrate's conduction edge less the Fermi level.", "hole_barrier_eV": "The Fermi level less the substrate's valence edge.", "work_of_separation_J_per_m2": "The energy to part the interface into two relaxed slabs, with the film still strained.", "shortest_distance_across_A": "The shortest distance between an atom of the substrate and one of the film.", "interface_dipole_eV": "How far joining raises the film's levels against the substrate's, from where a common vacuum level puts them.", "standard_errors": "Rough allowances for tied endings, a field in a slab, charge in r²SCAN's bands or a semimetal's gap on the k-mesh. They aren't statistical, and leave out the method's own error."}, "search": ["the learned potential PET-MAD, with D3's dispersion, relaxed 32 placings, and has a work of separation of 3.13 J/m² for this one", "B ends, before relaxing and in one cell of its face, in B₂, B₂ at 0.6 Å, B₄ at 1.5 Å, B₂ at 2.4 Å", "ThN ends, before relaxing and in one cell of its face, in ThN, ThN at 2.6 Å"], "other_endings": [], "bonding": "shortest distance across 2.55 Å (Th–B, the film's atom first); contacts within 1.17 times their covalent radii and 0.7 Å of both atoms' shortest: Th–B 30.9 per nm² at 2.55–3.37 Å", "structure": {"cell_A": [[2.448, 4.403, 0.0], [-12.24, 4.403, 0.0], [0.0, 0.0, 40.96]], "symbols": "B B B B B B B B B B B B B B B B B B B B B B B B B B B B B B B B B B B B B B B B B B B B B B B B B B B B B B B B B B B B B B B B B B B B B B B B B B B B B B B B B B B B B B B B B B B B B B B B B B B B B B B B B B B B B B B B B B B B B B B B B B B B B B B B B B B B B B B B B B B B B B B B Th N Th N Th N Th N Th N Th N Th N Th N Th N Th N Th N Th N Th N Th N Th N Th N Th N Th N Th N Th N Th N Th N Th N Th N Th N", "substrate_atoms": 144, "positions_from_the_learned_potential_A": [[-4.89, 5.48, 6.8], [-7.34, 2.67, 6.85], [-6.45, 6.28, 7.24], [-8.24, 6.28, 7.24], [-5.79, 4.81, 8.1], [-4.01, 4.81, 8.1], [-8.92, 7.72, 8.17], [-8.22, 3.31, 8.17], [-8.35, 6.24, 9.03], [-6.34, 6.24, 9.03], [-4.9, 5.31, 9.52], [-7.34, 2.69, 9.6], [-7.34, 6.77, 10.64], [-9.79, 4.17, 10.73], [-8.79, 7.62, 11.21], [-8.35, 3.22, 11.21], [-8.22, 6.16, 12.06], [-6.47, 6.16, 12.06], [-4.03, 4.65, 12.14], [-5.77, 4.65, 12.14], [-8.35, 3.18, 12.99], [-8.79, 7.58, 12.99], [-7.34, 6.64, 13.49], [-9.79, 4.02, 13.58], [-7.34, 3.74, 14.64], [-7.34, 5.53, 14.73], [-3.89, 4.58, 15.23], [-5.9, 4.58, 15.23], [-8.22, 3.11, 16.08], [-8.92, 7.52, 16.08], [-6.47, 6.01, 16.16], [-8.22, 6.01, 16.16], [-5.9, 4.54, 17.0], [-3.89, 4.54, 17.0], [-7.34, 3.6, 17.48], [-7.34, 5.39, 17.59], [-4.89, 5.07, 18.62], [-4.89, 6.86, 18.69], [-6.32, 5.93, 19.2], [-3.45, 5.92, 19.18], [-5.76, 4.46, 20.07], [-4.04, 4.45, 20.09], [-8.9, 7.37, 20.09], [-8.2, 2.97, 20.12], [-3.37, 5.88, 20.94], [-6.41, 5.91, 20.98], [-4.92, 5.05, 21.5], [-4.83, 6.78, 21.49], [-9.79, 5.48, 6.8], [-9.79, 7.08, 6.85], [0.9, 1.88, 7.24], [-0.9, 1.88, 7.24], [-10.68, 4.81, 8.1], [-8.9, 4.81, 8.1], [-1.57, 3.31, 8.17], [1.57, 3.31, 8.17], [-1.0, 1.84, 9.03], [1.01, 1.84, 9.03], [-9.79, 5.31, 9.52], [-9.79, 7.1, 9.6], [0.0, 2.36, 10.64], [0.0, 4.17, 10.73], [-1.44, 3.22, 11.21], [1.44, 3.22, 11.21], [-0.87, 1.75, 12.06], [0.87, 1.75, 12.06], [-8.92, 4.65, 12.14], [-10.66, 4.65, 12.14], [1.44, 3.18, 12.99], [-1.44, 3.18, 12.99], [0.0, 2.24, 13.49], [-0.0, 4.02, 13.58], [-9.79, 8.14, 14.64], [-0.0, 1.12, 14.73], [-8.79, 4.58, 15.23], [-10.8, 4.58, 15.23], [1.58, 3.11, 16.08], [-1.58, 3.11, 16.08], [0.87, 1.61, 16.16], [-0.87, 1.61, 16.16], [-10.8, 4.54, 17.0], [-8.79, 4.54, 17.0], [-9.79, 8.01, 17.48], [0.0, 1.0, 17.58], [-9.79, 5.09, 18.6], [-9.79, 6.87, 18.68], [-11.23, 5.95, 19.16], [-8.35, 5.93, 19.18], [-10.67, 4.47, 20.04], [-8.94, 4.45, 20.06], [-1.58, 2.96, 20.14], [1.59, 2.98, 20.11], [-8.28, 5.9, 20.94], [-11.3, 5.93, 20.92], [-9.86, 5.05, 21.43], [-9.75, 6.75, 21.5], [-2.45, 1.08, 6.8], [-2.45, 2.67, 6.85], [-4.0, 1.88, 7.24], [-3.35, 6.28, 7.24], [-0.89, 4.81, 8.1], [0.89, 4.81, 8.1], [-6.47, 3.31, 8.17], [-3.32, 3.31, 8.17], [-3.45, 6.24, 9.03], [-3.89, 1.84, 9.03], [-2.45, 0.91, 9.52], [-2.45, 2.69, 9.6], [-4.89, 2.36, 10.64], [-4.9, 4.17, 10.73], [-6.34, 3.22, 11.21], [-3.45, 3.22, 11.21], [-3.32, 6.16, 12.06], [-4.03, 1.75, 12.06], [0.87, 4.65, 12.14], [-0.87, 4.65, 12.14], [-3.45, 3.18, 12.99], [-6.34, 3.18, 12.99], [-4.9, 2.24, 13.49], [-4.9, 4.02, 13.58], [-2.45, 3.74, 14.64], [-2.45, 5.53, 14.73], [1.0, 4.58, 15.23], [-1.0, 4.58, 15.23], [-3.32, 3.11, 16.08], [-6.47, 3.11, 16.08], [-4.03, 1.61, 16.16], [-3.32, 6.01, 16.16], [-1.0, 4.54, 17.0], [1.0, 4.54, 17.0], [-2.45, 3.59, 17.49], [-2.45, 5.39, 17.59], [0.01, 5.07, 18.62], [-2.46, 2.46, 18.71], [-3.88, 1.51, 19.2], [-1.01, 1.54, 19.2], [-0.84, 4.44, 20.08], [0.88, 4.47, 20.06], [-6.45, 2.95, 20.1], [-3.33, 2.94, 20.14], [-0.95, 1.51, 20.99], [-3.94, 1.43, 20.98], [0.06, 4.99, 21.51], [-2.48, 2.35, 21.55], [-5.43, 6.21, 34.16], [-6.66, 4.02, 34.07], [-6.66, 4.01, 31.61], [-5.43, 6.22, 31.75], [-5.44, 6.22, 29.08], [-6.66, 4.01, 29.08], [-6.63, 4.01, 26.54], [-5.4, 6.24, 26.5], [-5.54, 6.27, 23.9], [-6.62, 4.08, 24.23], [-0.05, 0.05, 34.16], [1.18, 2.25, 34.07], [1.17, 2.25, 31.61], [-0.05, 0.05, 31.75], [-0.05, 0.05, 29.08], [1.17, 2.25, 29.08], [1.14, 2.27, 26.39], [-0.04, 0.04, 26.66], [-0.03, 0.03, 23.24], [1.14, 2.31, 24.11], [-8.86, 5.33, 34.16], [-7.64, 7.54, 34.07], [-7.64, 7.53, 31.61], [-8.86, 5.33, 31.75], [-8.87, 5.34, 29.08], [-7.64, 7.54, 29.08], [-7.69, 7.57, 26.51], [-8.91, 5.36, 26.46], [-8.81, 5.35, 23.74], [-7.63, 7.53, 24.19], [-4.45, 2.69, 34.16], [-3.23, 4.9, 34.07], [-3.23, 4.89, 31.61], [-4.45, 2.69, 31.75], [-4.46, 2.69, 29.08], [-3.23, 4.9, 29.08], [-3.22, 4.87, 26.39], [-4.45, 2.68, 26.62], [-4.67, 3.0, 23.15], [-3.21, 4.62, 24.11], [-1.03, 3.57, 34.16], [-2.25, 1.37, 34.07], [-2.25, 1.37, 31.61], [-1.03, 3.57, 31.75], [-1.03, 3.57, 29.08], [-2.26, 1.37, 29.08], [-2.26, 1.37, 26.39], [-1.04, 3.59, 26.47], [-1.06, 3.52, 23.54], [-1.86, 1.26, 24.21]], "relaxed_positions_A": [[-4.89, 5.48, 6.8], [-7.34, 2.67, 6.85], [-6.45, 6.28, 7.24], [-8.24, 6.28, 7.24], [-5.79, 4.81, 8.1], [-4.01, 4.81, 8.1], [-8.92, 7.72, 8.17], [-8.22, 3.31, 8.17], [-8.35, 6.24, 9.03], [-6.34, 6.24, 9.03], [-4.9, 5.31, 9.52], [-7.34, 2.69, 9.6], [-7.34, 6.77, 10.64], [-9.79, 4.17, 10.73], [-8.79, 7.62, 11.21], [-8.35, 3.22, 11.21], [-8.22, 6.16, 12.06], [-6.47, 6.16, 12.06], [-4.03, 4.65, 12.14], [-5.77, 4.65, 12.14], [-8.35, 3.18, 12.99], [-8.79, 7.58, 12.99], [-7.34, 6.64, 13.49], [-9.79, 4.02, 13.58], [-7.34, 3.74, 14.64], [-7.34, 5.53, 14.73], [-3.89, 4.58, 15.23], [-5.9, 4.58, 15.23], [-8.22, 3.11, 16.08], [-8.92, 7.52, 16.08], [-6.47, 6.01, 16.16], [-8.22, 6.01, 16.16], [-5.9, 4.54, 17.0], [-3.89, 4.54, 17.0], [-7.34, 3.6, 17.5], [-7.35, 5.39, 17.6], [-4.89, 5.11, 18.67], [-4.89, 6.89, 18.73], [-6.32, 5.96, 19.26], [-3.44, 5.94, 19.21], [-5.76, 4.51, 20.12], [-4.03, 4.48, 20.13], [-8.91, 7.38, 20.15], [-8.19, 3.0, 20.18], [-3.36, 5.91, 20.96], [-6.39, 5.94, 21.03], [-4.91, 5.09, 21.56], [-4.76, 6.83, 21.57], [-9.79, 5.48, 6.8], [-9.79, 7.08, 6.85], [0.9, 1.88, 7.24], [-0.9, 1.88, 7.24], [-10.68, 4.81, 8.1], [-8.9, 4.81, 8.1], [-1.57, 3.31, 8.17], [1.57, 3.31, 8.17], [-1.0, 1.84, 9.03], [1.01, 1.84, 9.03], [-9.79, 5.31, 9.52], [-9.79, 7.1, 9.6], [0.0, 2.36, 10.64], [0.0, 4.17, 10.73], [-1.44, 3.22, 11.21], [1.44, 3.22, 11.21], [-0.87, 1.75, 12.06], [0.87, 1.75, 12.06], [-8.92, 4.65, 12.14], [-10.66, 4.65, 12.14], [1.44, 3.18, 12.99], [-1.44, 3.18, 12.99], [0.0, 2.24, 13.49], [0.0, 4.02, 13.58], [-9.79, 8.14, 14.64], [0.0, 1.12, 14.73], [-8.79, 4.58, 15.23], [-10.8, 4.58, 15.23], [1.58, 3.11, 16.08], [-1.58, 3.11, 16.08], [0.87, 1.61, 16.16], [-0.87, 1.61, 16.16], [-10.8, 4.54, 17.0], [-8.79, 4.54, 17.0], [-9.79, 8.01, 17.5], [0.0, 0.99, 17.6], [-9.79, 5.11, 18.65], [-9.79, 6.89, 18.74], [-11.23, 5.95, 19.21], [-8.35, 5.94, 19.24], [-10.66, 4.49, 20.08], [-8.93, 4.48, 20.12], [-1.59, 2.98, 20.19], [1.59, 2.99, 20.17], [-8.28, 5.93, 21.01], [-11.31, 5.94, 20.98], [-9.88, 5.07, 21.5], [-9.75, 6.81, 21.59], [-2.45, 1.08, 6.8], [-2.45, 2.67, 6.85], [-4.0, 1.88, 7.24], [-3.35, 6.28, 7.24], [-0.89, 4.81, 8.1], [0.89, 4.81, 8.1], [-6.47, 3.31, 8.17], [-3.32, 3.31, 8.17], [-3.45, 6.24, 9.03], [-3.89, 1.84, 9.03], [-2.45, 0.91, 9.52], [-2.45, 2.69, 9.6], [-4.89, 2.36, 10.64], [-4.9, 4.17, 10.73], [-6.34, 3.22, 11.21], [-3.45, 3.22, 11.21], [-3.32, 6.16, 12.06], [-4.03, 1.75, 12.06], [0.87, 4.65, 12.14], [-0.87, 4.65, 12.14], [-3.45, 3.18, 12.99], [-6.34, 3.18, 12.99], [-4.9, 2.24, 13.49], [-4.9, 4.02, 13.58], [-2.45, 3.74, 14.64], [-2.45, 5.53, 14.73], [1.0, 4.58, 15.23], [-1.0, 4.58, 15.23], [-3.32, 3.11, 16.08], [-6.47, 3.11, 16.08], [-4.03, 1.61, 16.16], [-3.32, 6.01, 16.16], [-1.0, 4.54, 17.0], [1.0, 4.54, 17.0], [-2.45, 3.6, 17.5], [-2.45, 5.38, 17.6], [0.01, 5.1, 18.66], [-2.45, 2.49, 18.74], [-3.88, 1.52, 19.25], [-1.01, 1.55, 19.25], [-0.84, 4.47, 20.13], [0.88, 4.49, 20.11], [-6.44, 2.99, 20.13], [-3.33, 2.96, 20.17], [-0.95, 1.54, 21.04], [-3.94, 1.47, 21.02], [0.05, 5.0, 21.59], [-2.5, 2.4, 21.64], [-5.54, 6.31, 34.41], [-6.76, 4.12, 34.33], [-6.76, 4.11, 31.86], [-5.54, 6.32, 32.0], [-5.54, 6.32, 29.33], [-6.77, 4.11, 29.33], [-6.75, 4.1, 26.7], [-5.52, 6.33, 26.61], [-5.6, 6.31, 23.92], [-6.65, 4.16, 24.41], [-0.15, 0.15, 34.41], [1.07, 2.35, 34.33], [1.07, 2.35, 31.86], [-0.15, 0.15, 32.0], [-0.16, 0.15, 29.33], [1.07, 2.35, 29.33], [1.04, 2.36, 26.6], [-0.16, 0.13, 26.91], [-0.16, 0.07, 23.36], [1.17, 2.41, 24.32], [-8.97, 5.43, 34.41], [-7.74, 7.64, 34.33], [-7.74, 7.63, 31.86], [-8.97, 5.43, 32.0], [-8.97, 5.44, 29.33], [-7.75, 7.64, 29.33], [-7.77, 7.66, 26.7], [-9.01, 5.45, 26.66], [-8.97, 5.5, 23.84], [-7.77, 7.6, 24.4], [-4.56, 2.79, 34.41], [-3.34, 5.0, 34.33], [-3.34, 4.99, 31.86], [-4.56, 2.79, 32.0], [-4.56, 2.79, 29.33], [-3.34, 5.0, 29.33], [-3.33, 4.98, 26.58], [-4.56, 2.77, 26.88], [-4.75, 2.99, 23.2], [-3.3, 4.9, 24.27], [-1.13, 3.67, 34.41], [-2.36, 1.47, 34.33], [-2.36, 1.47, 31.86], [-1.13, 3.67, 32.0], [-1.14, 3.67, 29.33], [-2.36, 1.47, 29.33], [-2.35, 1.46, 26.6], [-1.16, 3.7, 26.72], [-1.2, 3.62, 23.67], [-1.92, 1.44, 24.41]], "largest_force_eV_per_A": 0.076}, "notes_on_the_results": {"warnings": ["Alone, the slab of B has states deep in its gap, as a face that isn't fully reconstructed does. Its bare levels, the dipole and the work may therefore be far from a real surface's, and so may the line-up where the crystals hardly bond.", "The Fermi level has reached r²SCAN's own valence band, whose carriers hold it back, so the barriers are less sure. The edges are read just behind the relaxed atoms."]}, "run_times": ["structure search with the learned potential PET-MAD and D3 (194 atoms): 495 s on 16 vCPUs (AMD EPYC).", "r²SCAN+rVV10 potentials and edges of a bulk crystal in our DFT code (12 atoms): 4 s on 16 vCPUs (AMD EPYC).", "HSE06 band edges of a bulk crystal in our DFT code (12 atoms): 7 s on 16 vCPUs (Intel Xeon).", "r²SCAN+rVV10 relaxation of a slab in our DFT code, 3 runs (50 to 194 atoms): 366 to 3,818 s each on 16 vCPUs (AMD EPYC).", "r²SCAN+rVV10 single point of a slab in our DFT code, 2 runs (50 to 194 atoms): 232 to 1,648 s each on 16 vCPUs (AMD EPYC).", "r²SCAN+rVV10 relaxation of a slab in our DFT code (144 atoms): 82 s on 16 vCPUs (AMD EPYC).", "r²SCAN+rVV10 single point of a slab in our DFT code (144 atoms): 118 s on 16 vCPUs (AMD EPYC)."]}